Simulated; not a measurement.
{"formula": "CuGaMo2O8", "space_group": "C2/c", "property": "Bader charges", "method": {"name": "r²SCAN, with Bader's analysis of the density", "program": "our DFT code", "known_error": "In our tests on over 100 crystals, our DFT code's and VASP's mean charges of an element differed by 0.01 e in the median, and by about 0.3 e at most, in perchlorates, where our DFT code's match a calculation with all the electrons."}, "notes": ["Sites are numbered by element in the order of the structure's list, and are given only where an element's atoms differ by 0.05 e or more.", "A Bader charge is not an oxidation state: in a salt it's usually smaller, and in an alloy it also counts how the atoms share the space.", "Our own script averages the atoms' charges, and gives any maximum of the density on a bond between two like atoms of a non-metal or metalloid to those atoms.", "The remaining notes are on the crystal's structure and ground state.", "r²SCAN puts Cu's and Ag's filled d levels too high, so such a compound's gap is typically 0.8 to 1.5 eV too narrow, and can close."], "structure": {"cell": {"a": 9.187, "b": 11.347, "c": 4.879, "beta": 90.19}, "sites": [["Cu", "4e", 0, 0.1611, 0.25], ["Ga", "4e", 0, 0.6634, 0.25], ["Mo", "8f", 0.2478, 0.0927, 0.7475], ["O", "8f", 0.1186, 0.3164, 0.0832], ["O", "8f", 0.1203, 0.195, 0.6037], ["O", "8f", 0.1355, 0.4406, 0.5754], ["O", "8f", 0.142, 0.0501, 0.0567]], "relaxed_in": "r²SCAN", "starting_structure": "a guess, made by putting other elements into another crystal's structure, and relaxing or resizing it with learned potentials"}, "values": {"mean_charges_e": {"Cu": 1.09, "Ga": 2.06, "Mo": 2.79, "O": -1.09}, "charges_of_unlike_sites_e": {"O1": -1.06, "O2": -1.05, "O3": -1.18, "O4": -1.07}, "mean_basin_volumes_Å3": {"Cu": 9.5, "Ga": 7.0, "Mo": 8.9, "O": 11.6}}, "ground_state": {"method": "r²SCAN", "program": "our DFT code", "energy_above_hull_meV_per_atom": 0, "magnetic_order": "none"}, "run_times": {"this_property": ["Our DFT code, r²SCAN single point with Bader charges (24 atoms, 168 k-points): 20 s on 16 vCPUs (AMD EPYC)."]}}